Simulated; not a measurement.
{"series": "The 180° wall on (21-30), an IDB* with a kink every 2½ cells, whose step moves those kinks, in AlN, with a vacancy of Al, with a charge of −3, at (0.333, 0.667, 0) of the non-polar parent's cell", "what_changes": "the cell's width", "about": "These values are gathered from the members' own records, and the series may have further members that aren't given here. A pair of members is compared in the methods that have both. The methods disagree on it if two put it in opposite orders, each by more than any stated margin, and it's otherwise too close to tell if one is within that margin. Signs are counted likewise. A percentage is null where the mean size is within the margin. Agreement between methods doesn't show that they're right.", "quantities": [{"quantity": "the defect's binding energy to the wall, in eV", "methods_and_checks": ["Plane-wave PAW DFT at 0 K in the DFT code. The structures are r²SCAN+rVV10's, and the other methods are single points on those, scaled to their own lattices. No measured binding energy was found. In cells of 1.5 to 2.25 times the area, those of 54 cases in wurtzites changed on average by 7% of their mean size (one more took another form), three in PbTiO₃ by 27% and nine in HfO₂ by 23%."], "members": [{"member": "one defect to 82 Å²", "r²SCAN+rVV10": 0.611, "r²SCAN": 0.59, "PBEsol": 0.602, "LDA": 0.622, "HSE06": 0.604}, {"member": "one defect to 123 Å²", "note": "At its lowest place the wall is partway through a step. Holding it there costs more for a larger area, so the binding depends on the defects' spacing.", "r²SCAN+rVV10": 0.761, "r²SCAN": 0.704, "PBEsol": 0.75, "LDA": 0.794, "HSE06": 0.717}], "agreement": {"margin": 0.02, "all methods": {"on_each_member's_sign": {"agree": 2, "disagree": 0}, "on_each_pair's_order": {"agree": 1, "disagree": 0}}, "r²SCAN against r²SCAN+rVV10": {"on_each_member's_sign": {"agree": 2, "disagree": 0}, "on_each_pair's_order": {"agree": 1, "disagree": 0}, "mean_difference": -0.039, "mean_absolute_difference_as_percent_of_the_mean_size": 5.7, "mean_absolute_difference_in_changes_between_members_as_percent_of_their_mean_size": 24.0}, "PBEsol against r²SCAN+rVV10": {"on_each_member's_sign": {"agree": 2, "disagree": 0}, "on_each_pair's_order": {"agree": 1, "disagree": 0}, "mean_difference": -0.01, "mean_absolute_difference_as_percent_of_the_mean_size": 1.5, "mean_absolute_difference_in_changes_between_members_as_percent_of_their_mean_size": 1.3}, "LDA against r²SCAN+rVV10": {"on_each_member's_sign": {"agree": 2, "disagree": 0}, "on_each_pair's_order": {"agree": 1, "disagree": 0}, "mean_difference": 0.022, "mean_absolute_difference_as_percent_of_the_mean_size": 3.2, "mean_absolute_difference_in_changes_between_members_as_percent_of_their_mean_size": 14.7}, "HSE06 against r²SCAN+rVV10": {"on_each_member's_sign": {"agree": 2, "disagree": 0}, "on_each_pair's_order": {"agree": 1, "disagree": 0}, "mean_difference": -0.0255, "mean_absolute_difference_as_percent_of_the_mean_size": 3.7, "mean_absolute_difference_in_changes_between_members_as_percent_of_their_mean_size": 24.7}}}, {"quantity": "the highest climb to pass the defect, in the harder direction, less the clean wall's barrier, in eV", "methods_and_checks": ["Plane-wave PAW DFT at 0 K in the DFT code. The structures are r²SCAN+rVV10's, and the other methods are single points on those, scaled to their own lattices. These barriers are for a periodic cell, and none has been checked against a measurement. In AlN eight defects' effects on one changed by 100% of their mean size, on average, in a cell of twice the area."], "members": [{"member": "one defect to 82 Å²", "note": "Band 2 has more humps than its images resolve, so a lower form or path may have been missed. Band 5 has more humps than its images resolve, so a lower form or path may have been missed.", "r²SCAN+rVV10": 0.814, "r²SCAN": 0.795, "PBEsol": 0.801, "LDA": 0.825, "HSE06": 0.814}, {"member": "one defect to 123 Å²", "note": "At its lowest place the wall is partway through a step. Holding it there costs more for a larger area, so the binding depends on the defects' spacing.", "r²SCAN+rVV10": 0.793, "r²SCAN": 0.736, "PBEsol": 0.794, "LDA": 0.836, "HSE06": 0.756}], "agreement": {"margin": 0.02, "all methods": {"on_each_member's_sign": {"agree": 2, "disagree": 0}, "on_each_pair's_order": {"agree": 0, "disagree": 0, "too_close_to_tell": 1}}, "r²SCAN against r²SCAN+rVV10": {"on_each_member's_sign": {"agree": 2, "disagree": 0}, "on_each_pair's_order": {"agree": 1, "disagree": 0}, "mean_difference": -0.038, "mean_absolute_difference_as_percent_of_the_mean_size": 4.7, "mean_absolute_difference_in_changes_between_members_as_percent_of_their_mean_size": 181.0}, "PBEsol against r²SCAN+rVV10": {"on_each_member's_sign": {"agree": 2, "disagree": 0}, "on_each_pair's_order": {"agree": 0, "disagree": 0, "too_close_to_tell": 1}, "mean_difference": -0.006, "mean_absolute_difference_as_percent_of_the_mean_size": 0.9, "mean_absolute_difference_in_changes_between_members_as_percent_of_their_mean_size": 66.7}, "LDA against r²SCAN+rVV10": {"on_each_member's_sign": {"agree": 2, "disagree": 0}, "on_each_pair's_order": {"agree": 0, "disagree": 0, "too_close_to_tell": 1}, "mean_difference": 0.027, "mean_absolute_difference_as_percent_of_the_mean_size": 3.4, "mean_absolute_difference_in_changes_between_members_as_percent_of_their_mean_size": 152.4}, "HSE06 against r²SCAN+rVV10": {"on_each_member's_sign": {"agree": 2, "disagree": 0}, "on_each_pair's_order": {"agree": 1, "disagree": 0}, "mean_difference": -0.0185, "mean_absolute_difference_as_percent_of_the_mean_size": 2.3, "mean_absolute_difference_in_changes_between_members_as_percent_of_their_mean_size": 176.2}}}]}